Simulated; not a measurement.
{"material": "Im-3m Cs(110) on P6₃/mmc MnTe(10-10)", "family": "metals on semiconductors and insulators", "design": {"substrate": "MnTe", "film": "Cs", "fit": 1}, "method": "One abrupt interface between two stoichiometric slabs in vacuum, at 0 K, with the film strained to the substrate. Indices are on the axes of each space group's standard setting. Each crystal was relaxed beforehand in r²SCAN+rVV10 in VASP. The learned potential PET-MAD ranked its faces and endings, and with D3 chose the arrangement, and but for magnetic metals and some other magnets set the film's thinning and inner displacements and each slab's far face, which DFT holds as they are. r²SCAN+rVV10 in our DFT code (PAW, 480 eV, dipole correction) relaxed up to 6 Å on each side of the interface, and the same atoms of each slab alone, for up to three pairs of endings. The values are those of the pair with the highest work of separation less the cost of its two cuts, which is the potential's less what the bare slabs gain in DFT. Band edges are those of the unstrained bulk crystals in HSE06, plus any spin–orbit shift from r²SCAN in VASP, lined up by the atoms' potentials in each slab's middle, and followed to the interface along any field there.", "check_against_measurements": {"summary": "The barriers were compared with published measurements on 249 pairs, whatever face was measured and with a pair's two barriers related by its measured gap, and were 0.45 eV off for electrons and 0.53 for holes (root mean square), with the largest misses on wide gaps. Their differences between two substrates under one metal beat predicting none, though for electrons only narrowly without the gaps of over 5 eV, but those between two metals on one substrate didn't: they were 0.44 eV off against 0.38, though 70% of those measured at 0.2 eV or more had the right sign. The works were compared with those of 62 pairs, mostly from liquid drops on ceramics or glass and then raised by 28% (the median by which the solid metals' calculated surface energies exceed their liquids' measured surface tensions), and were 0.76 J/m² too high on average, most of all on nitrides, SiC and diamond, and their differences were worse than predicting none (1.04 against 0.54 J/m²). The dipole is unchecked. Where two metals' barriers were calculated to differ by 0.65 eV or more, the measured difference was typically a third of that, so a ranking of metals is the calculation's, and may not hold in real contacts. The 25 electron barriers that were calculated at 0.6 eV or less, with 1.5 eV or more for holes, were 0.5 eV too low on average. About a fifth of the library was added after this comparison: most of its magnets, ordered alloys and semimetals, every crystal of over 24 atoms, and those with Pr, Nd or a noble gas. Eleven electron barriers with those metals, seven of them Cr's, were then 0.77 eV off, or 0.43 without Cr on BN, which was 2.2 eV too low. Three more were stopped unfinished.", "properties": {"electron barrier": {"bar": "missed, with an error in a change of substrate of 0.63 eV, against a bar of 0.40 and 1.31 for predicting no change", "least_change_taken_as_resolved": "0.65 eV"}, "hole barrier": {"bar": "missed, with an error in a change of substrate of 0.80 eV, against a bar of 0.40 and 1.71 for predicting no change", "least_change_taken_as_resolved": "0.8 eV"}}, "failed": {"a barrier's change between two metals on one substrate": "an error of 0.44 eV, against a bar of 0.40 and 0.38 for predicting no change", "work of separation": "an error in a change of 1.04 J/m², against a bar of 0.45 and 0.54 for predicting no change"}}, "known_limit": "Against measurements of liquid metals on crystals with a gap, this method's works of separation did worse than predicting no change. They are those of ideal, clean faces, and can be many times the measured ones, above all on diamond, SiC and nitrides.", "warnings": ["HSE06 can miss a magnet's gap by over 1 eV. It makes those of iron(III)'s and chromium(III)'s oxides too wide, and those of manganese(II)'s compounds too narrow.", "Nothing tests how far the two crystals would react in time, or whether this interface could be grown. Other faces, endings or oxygen contents can give very different values."], "caution": "Some of these results are doubtful; see the notes after them.", "substrate": {"formula": "MnTe", "space_group": "P6_3/mmc", "lattice_lengths_A": [4.113, 4.113, 6.571], "face": "(10-10)", "cells_in_the_ending": 1, "outer_planes_before_relaxing": "Te, Mn₂ at 1.2 Å, Te at 2.4 Å", "on_the_relaxed_bare_face": "each element's outermost atom lies at a depth of 0.0 Å for Te and 1.3 Å for Mn", "space_group_note": "The group is that without the spins. The cell was relaxed in a magnetic order of lower symmetry.", "hse06_gap_eV": 1.07, "r2scan_rvv10_gap_without_spin_orbit_coupling_eV": 0.75, "spin_orbit_coupling_included": true, "bare_ionisation_energy_eV": 5.25, "bare_electron_affinity_eV": 4.18}, "film": {"formula": "Cs", "space_group": "Im-3m", "lattice_lengths_A": [6.161, 6.161, 6.161], "face": "(110)", "cells_in_the_ending": 1, "outer_planes_before_relaxing": "Cs, Cs at 4.4 Å", "note": "The lattice lengths are the unstrained crystal's, and the bare levels the strained film's.", "bare_work_function_eV": 2.16}, "fit": "4 cells of Cs(110) on 4 of MnTe(10-10), with [1-11] along [2-42-3], in 108.1 Å² and 124 atoms; the film is strained by +3.7% and −2.9% in the plane and +0.7% along its normal", "values": {"electron_barrier_eV": 0.26, "hole_barrier_eV": 0.8, "work_of_separation_J_per_m2": 0.66, "shortest_distance_across_A": 3.67, "interface_dipole_eV": -2.28}, "standard_errors": {"electron_barrier_eV": 0.2, "hole_barrier_eV": 0.2, "interface_dipole_eV": 0.2}, "definitions": {"electron_barrier_eV": "The substrate's conduction edge less the Fermi level.", "hole_barrier_eV": "The Fermi level less the substrate's valence edge.", "work_of_separation_J_per_m2": "The energy to part the interface into two relaxed slabs, with the film still strained.", "shortest_distance_across_A": "The shortest distance between an atom of the substrate and one of the film.", "interface_dipole_eV": "How far joining raises the film's levels against the substrate's, from where a common vacuum level puts them.", "standard_errors": "Rough allowances for tied endings, a field in a slab, charge in r²SCAN's bands or a semimetal's gap on the k-mesh. They aren't statistical, and leave out the method's own error."}, "search": ["the learned potential PET-MAD, with D3's dispersion, relaxed 32 placings, and has a work of separation of 0.61 J/m² for this one", "MnTe ends, before relaxing and in one cell of its face, in Te, Mn₂ at 1.2 Å, Te at 2.4 Å", "the potential has no spin, and was given Mg in place of Mn"], "other_endings": [], "bonding": "shortest distance across 3.67 Å (Cs–Te, the film's atom first); contacts within 1.17 times their covalent radii and 0.7 Å of both atoms' shortest: Cs–Te 9.3 per nm² at 3.67–4.42 Å, Cs–Mn 3.7 per nm² at 3.83–3.87 Å", "magnetism": ["bulk MnTe is antiferromagnetic, with 4.3 µB on Mn, which came lowest from 6 collinear starts in VASP's r²SCAN before it was relaxed, by 33 meV for each magnetic atom; longer and non-collinear orders weren't tried, and the real crystal's may differ", "in our DFT code's spheres, which differ from VASP's, its magnetic atoms nearest the interface have 4.3 to 4.4 µB on Mn, against 4.3 µB on Mn at the bare face; inside the slab they have 4.4 µB on Mn", "MnTe's cells are counted as magnetic ones, and its slab's moments needn't cancel", "MnTe's spin–orbit shifts are for one arbitrary direction of its spins", "with spins started as in the bulk, the joined cell has 0.0 µB, and its parts 0.0"], "moments_of_the_structures_atoms_bohr_magnetons": [0.0, 4.4, -4.4, -0.0, 0.0, 4.38, -4.39, -0.0, -0.0, 4.35, -4.35, 0.0, 0.0, 4.35, -4.35, -0.0, -0.0, 4.35, -4.35, 0.0, 0.0, 4.33, -4.33, 0.0, -0.0, 4.32, -4.32, 0.0, 0.0, 4.4, -4.4, -0.0, 0.0, 4.38, -4.39, -0.0, -0.0, 4.35, -4.35, 0.0, 0.0, 4.35, -4.35, 0.0, 0.0, 4.35, -4.35, 0.0, 0.0, 4.33, -4.33, -0.0, 0.0, 4.26, -4.26, -0.0, 0.0, 4.4, -4.4, -0.0, 0.0, 4.38, -4.39, -0.0, -0.0, 4.35, -4.35, -0.0, 0.0, 4.35, -4.35, -0.0, -0.0, 4.35, -4.35, -0.0, -0.0, 4.33, -4.33, 0.0, 0.0, 4.26, -4.26, -0.0, 0.0, 4.4, -4.4, -0.0, 0.0, 4.38, -4.39, -0.0, 0.0, 4.35, -4.35, -0.0, 0.0, 4.35, -4.35, -0.0, 0.0, 4.35, -4.35, -0.0, -0.0, 4.33, -4.33, -0.0, -0.0, 4.34, -4.35, 0.0, 0.01, -0.0, -0.0, -0.01, 0.0, 0.0, 0.01, 0.01, -0.0, -0.01, -0.01, 0.01], "structure": {"cell_A": [[8.225, 6.571, 0.0], [-8.225, 6.571, 0.0], [0.0, 0.0, 50.4]], "symbols": "Te Mn Mn Te Te Mn Mn Te Te Mn Mn Te Te Mn Mn Te Te Mn Mn Te Te Mn Mn Te Te Mn Mn Te Te Mn Mn Te Te Mn Mn Te Te Mn Mn Te Te Mn Mn Te Te Mn Mn Te Te Mn Mn Te Te Mn Mn Te Te Mn Mn Te Te Mn Mn Te Te Mn Mn Te Te Mn Mn Te Te Mn Mn Te Te Mn Mn Te Te Mn Mn Te Te Mn Mn Te Te Mn Mn Te Te Mn Mn Te Te Mn Mn Te Te Mn Mn Te Te Mn Mn Te Te Mn Mn Te Cs Cs Cs Cs Cs Cs Cs Cs Cs Cs Cs Cs", "substrate_atoms": 112, "positions_from_the_learned_potential_A": [[-2.05, 8.22, 7.39], [-4.11, 6.73, 8.79], [-4.11, 9.7, 8.79], [-2.05, 11.5, 9.86], [-4.11, 8.21, 11.26], [-2.06, 6.56, 12.42], [-2.06, 9.88, 12.42], [-0.0, 11.5, 13.66], [-2.06, 8.21, 14.85], [-4.11, 6.57, 16.04], [-4.11, 9.86, 16.04], [6.17, 4.93, 17.22], [-4.11, 8.21, 18.41], [-2.06, 6.57, 19.6], [-2.06, 9.86, 19.6], [-0.0, 11.5, 20.79], [-2.06, 8.21, 21.97], [-4.11, 6.57, 23.16], [-4.11, 9.86, 23.16], [6.17, 4.93, 24.35], [-4.11, 8.21, 25.54], [-2.07, 6.58, 26.69], [-2.07, 9.85, 26.69], [0.0, 11.5, 27.91], [-2.08, 8.21, 29.36], [-4.12, 6.44, 30.36], [4.1, 3.42, 30.36], [-2.03, 11.5, 31.84], [-6.16, 8.22, 7.39], [0.01, 0.16, 8.79], [0.01, 3.13, 8.79], [2.06, 4.93, 9.86], [-0.0, 1.64, 11.26], [-6.17, 6.56, 12.42], [2.05, 3.3, 12.42], [4.11, 4.93, 13.66], [-6.17, 8.21, 14.85], [-8.23, 6.57, 16.04], [0.0, 3.29, 16.04], [2.06, 4.93, 17.22], [0.0, 1.64, 18.41], [-6.17, 6.57, 19.6], [2.06, 3.29, 19.6], [4.11, 4.93, 20.79], [-6.17, 8.21, 21.97], [-8.23, 6.57, 23.16], [0.0, 3.29, 23.16], [2.06, 4.93, 24.35], [0.0, 1.64, 25.54], [-6.16, 6.58, 26.69], [2.07, 3.28, 26.69], [4.11, 4.94, 27.97], [-6.16, 8.21, 29.36], [0.01, 13.01, 30.26], [0.0, 3.42, 30.23], [1.99, 4.94, 31.81], [2.06, 8.22, 7.39], [0.01, 6.73, 8.79], [0.01, 9.7, 8.79], [-6.17, 4.93, 9.86], [-0.0, 8.21, 11.26], [2.06, 6.56, 12.42], [2.05, 9.88, 12.42], [-4.11, 4.93, 13.66], [2.06, 8.21, 14.85], [0.0, 6.57, 16.04], [0.0, 9.86, 16.04], [2.06, 11.5, 17.22], [0.0, 8.21, 18.41], [2.06, 6.57, 19.6], [2.06, 9.86, 19.6], [-4.11, 4.93, 20.79], [2.06, 8.21, 21.97], [0.0, 6.57, 23.16], [0.0, 9.86, 23.16], [2.06, 11.5, 24.35], [0.0, 8.21, 25.54], [2.07, 6.59, 26.69], [2.06, 9.85, 26.69], [-4.11, 4.92, 27.97], [2.05, 8.22, 29.38], [-0.02, 6.43, 30.24], [-0.03, 10.0, 30.26], [2.01, 11.51, 31.85], [-2.05, 1.65, 7.39], [4.12, 6.73, 8.79], [4.12, 9.7, 8.79], [-2.05, 4.93, 9.86], [4.11, 8.21, 11.26], [6.17, 6.56, 12.42], [-2.06, 3.3, 12.42], [-0.0, 4.93, 13.66], [-2.06, 1.64, 14.85], [4.11, 6.57, 16.04], [-4.11, 3.29, 16.04], [-2.06, 4.93, 17.22], [4.11, 8.21, 18.41], [6.17, 6.57, 19.6], [-2.06, 3.29, 19.6], [-0.0, 4.93, 20.79], [-2.06, 1.64, 21.97], [4.11, 6.57, 23.16], [-4.11, 3.29, 23.16], [-2.06, 4.93, 24.35], [4.11, 8.21, 25.54], [6.16, 6.58, 26.7], [-2.07, 3.28, 26.69], [0.0, 4.93, 27.89], [6.16, 8.21, 29.37], [4.1, 6.45, 30.37], [-4.12, 3.41, 30.38], [-2.0, 4.9, 31.81], [-3.07, 5.75, 43.01], [0.01, 4.93, 38.63], [-3.96, 5.55, 34.76], [1.04, 9.03, 43.01], [4.12, 8.21, 38.63], [0.69, 8.23, 33.74], [-1.02, 0.82, 43.01], [-6.16, 6.57, 38.63], [-0.65, 1.61, 33.73], [3.09, 4.1, 43.01], [-2.05, 9.86, 38.63], [3.99, 4.33, 34.77]], "relaxed_positions_A": [[-2.05, 8.22, 7.39], [-4.11, 6.73, 8.79], [-4.11, 9.7, 8.79], [-2.05, 11.5, 9.86], [-4.11, 8.21, 11.26], [-2.06, 6.56, 12.42], [-2.06, 9.88, 12.42], [0.0, 11.5, 13.66], [-2.06, 8.21, 14.85], [-4.11, 6.57, 16.04], [-4.11, 9.86, 16.04], [6.17, 4.93, 17.22], [-4.11, 8.21, 18.41], [-2.06, 6.57, 19.6], [-2.06, 9.86, 19.6], [0.0, 11.5, 20.79], [-2.06, 8.21, 21.97], [-4.11, 6.57, 23.16], [-4.11, 9.86, 23.16], [6.17, 4.93, 24.35], [-4.11, 8.21, 25.54], [-2.08, 6.6, 26.72], [-2.08, 9.82, 26.72], [-0.0, 11.5, 27.79], [-2.07, 8.21, 29.22], [-4.11, 6.42, 30.22], [4.11, 3.44, 30.22], [-2.01, 11.47, 31.6], [-6.16, 8.22, 7.39], [0.01, 0.16, 8.79], [0.01, 3.13, 8.79], [2.06, 4.93, 9.86], [-0.0, 1.64, 11.26], [-6.17, 6.56, 12.42], [2.05, 3.3, 12.42], [4.11, 4.93, 13.66], [-6.17, 8.21, 14.85], [-8.23, 6.57, 16.04], [0.0, 3.29, 16.04], [2.06, 4.93, 17.22], [0.0, 1.64, 18.41], [-6.17, 6.57, 19.6], [2.06, 3.29, 19.6], [4.11, 4.93, 20.79], [-6.17, 8.21, 21.97], [-8.23, 6.57, 23.16], [0.0, 3.29, 23.16], [2.06, 4.93, 24.35], [0.0, 1.64, 25.54], [-6.15, 6.6, 26.72], [2.07, 3.25, 26.72], [4.11, 4.95, 27.87], [-6.16, 8.21, 29.22], [0.01, 12.99, 30.1], [0.01, 3.43, 30.09], [1.99, 4.91, 31.58], [2.06, 8.22, 7.39], [0.01, 6.73, 8.79], [0.01, 9.7, 8.79], [-6.17, 4.93, 9.86], [-0.0, 8.21, 11.26], [2.06, 6.56, 12.42], [2.05, 9.88, 12.42], [-4.11, 4.93, 13.66], [2.06, 8.21, 14.85], [0.0, 6.57, 16.04], [0.0, 9.86, 16.04], [2.06, 11.5, 17.22], [0.0, 8.21, 18.41], [2.06, 6.57, 19.6], [2.06, 9.86, 19.6], [-4.11, 4.93, 20.79], [2.06, 8.21, 21.97], [0.0, 6.57, 23.16], [0.0, 9.86, 23.16], [2.06, 11.5, 24.35], [0.0, 8.21, 25.54], [2.07, 6.61, 26.72], [2.07, 9.82, 26.72], [-4.11, 4.91, 27.88], [2.04, 8.22, 29.24], [-0.01, 6.42, 30.09], [-0.02, 10.01, 30.1], [2.0, 11.54, 31.6], [-2.05, 1.65, 7.39], [4.12, 6.73, 8.79], [4.12, 9.7, 8.79], [-2.05, 4.93, 9.86], [4.11, 8.21, 11.26], [6.17, 6.56, 12.42], [-2.06, 3.3, 12.42], [0.0, 4.93, 13.66], [-2.06, 1.64, 14.85], [4.11, 6.57, 16.04], [-4.11, 3.29, 16.04], [-2.06, 4.93, 17.22], [4.11, 8.21, 18.41], [6.17, 6.57, 19.6], [-2.06, 3.29, 19.6], [0.0, 4.93, 20.79], [-2.06, 1.64, 21.97], [4.11, 6.57, 23.16], [-4.11, 3.29, 23.16], [-2.06, 4.93, 24.35], [4.11, 8.21, 25.54], [6.16, 6.61, 26.73], [-2.07, 3.25, 26.72], [-0.0, 4.93, 27.79], [6.17, 8.21, 29.24], [4.11, 6.45, 30.26], [-4.12, 3.41, 30.26], [-1.99, 4.94, 31.57], [-3.07, 5.74, 42.95], [0.01, 4.92, 38.57], [-4.02, 5.53, 34.58], [1.04, 9.03, 42.95], [4.13, 8.21, 38.57], [0.7, 8.25, 33.43], [-1.01, 0.81, 42.95], [-6.16, 6.56, 38.57], [-0.66, 1.61, 33.43], [3.1, 4.1, 42.95], [-2.04, 9.85, 38.57], [4.02, 4.36, 34.58]], "largest_force_eV_per_A": 0.074}, "notes_on_the_results": {"warnings": ["The Fermi level has reached r²SCAN's own conduction band, whose carriers hold it back, so the barriers are less sure. The edges are read just behind the relaxed atoms."]}, "run_times": ["structure search with the learned potential PET-MAD and D3 (124 atoms): 214 s on 16 vCPUs (AMD EPYC).", "r²SCAN+rVV10 potentials and edges of a bulk crystal in our DFT code (4 atoms): 6 s on 16 vCPUs (AMD EPYC).", "HSE06 band edges of a bulk crystal in our DFT code (4 atoms): 14 s on 16 vCPUs (AMD EPYC).", "r²SCAN+rVV10 relaxation of a slab in our DFT code, 4 runs (112 to 124 atoms): 773 to 10,228 s each on 16 vCPUs (Intel Xeon).", "r²SCAN+rVV10 single point of a slab in our DFT code, 2 runs (112 to 124 atoms): 162 to 2,978 s each on 60 vCPUs (AMD EPYC, Intel Xeon).", "r²SCAN+rVV10 relaxation of a slab in our DFT code (12 atoms): 60 s on 16 vCPUs (Intel Xeon).", "r²SCAN+rVV10 single point of a slab in our DFT code (12 atoms): 72 s on 16 vCPUs (Intel Xeon)."]}